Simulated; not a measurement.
{"film": "amorphous In–Ga–Zn oxide (In:Ga:Zn = 5:1:3)", "defect": "one F in place of an O", "series": "F atoms in place of O in amorphous In–Ga–Zn oxide (In:Ga:Zn = 5:1:3), from site to site", "method": "Plane-wave PAW DFT in our DFT code, at the one k-point (¼, ¼, ¼) and at the film's own fixed lattice. r²SCAN found the structures, with the middle of a smooth cutoff at 330 eV in the searches and then at 540 eV. HSE06, DD-PBE0 and HISS are single points at those structures, at 510 eV. DD-PBE0 has 1/ε∞ = 0.255 of exact exchange, by the film's calculated ε∞, and HISS is a double range-separated hybrid. An even number of electrons was relaxed without spin, and then tested for a lower magnetic state in r²SCAN, but not in the hybrids. \"HSE06, relaxed\" is no single point, but has each structure converged again in HSE06. At each charge DFT relaxed starting structures about the site. Where a first round of those gave a form of the wanted sort, with an even number of electrons, a learned potential proposed more. The lowest form of that sort was taken, which needn't be the lowest in the cell. Where hops were searched, it then settled, step by step, into any lower minimum that it reaches with its charge kept, either over less than 0.2 eV or, if that minimum is no hop away, by a way no higher than its lowest hop. The film wasn't annealed about it. At +1 it's the ion F⁻ at the chosen O's site, or within 2.5 Å of it. At −1, r²SCAN searched for a form that traps two further electrons on metals, of which one lies within 4.2 Å of that site or of the ion. Where there is none, or the level (+1/−1) lies over the conduction edge, it's a shallow donor as far as this search shows, and any such trap is at most metastable. Its starts had the ion at or beside its site, so that form and level are for an ion that has had no time to diffuse away. Parting into a neutral vacancy and a distant ion is often lower, and is estimated apart, where both were calculated. That adds the vacancy's formation energy to that of the added ion that is its cell's lowest in r²SCAN, with no interaction or barrier. Charge 0 wasn't searched, since all three traps of one electron that we tested gave it to the band in a larger cell. A hop moves the defect by over 1.5 Å, or changes which anions are bonded to each other. It keeps its charge all the way, and in r²SCAN has a barrier back of at least 0.15 eV. Ways on which the charge leaves for a band weren't aimed at, and don't count. A move of under 2.5 Å counts only if the ion both loses a metal and gains one. Changing places with an O was hardly searched. A hop may only cross the void that it's in, and leaving that can take several times as much, so the lowest doesn't show how mobile it is. Its hops were aimed at places between the film's atoms. Most leave its own site vacant, though an O may move in. Those by way of a second vacancy, which may be far lower, weren't searched. A hop's barrier is r²SCAN's highest saddle over the start, with no zero-point energy or correction for images. Where it has several, those within 0.1 eV of that one were tested too, and some lower ones, as where its prefactor is large. Its rate adds the waiting time over any of them that lengthens the wait by a quarter or more in some method. An untested one may still be the slowest. A rate is along that one way, and counts no time in any minimum but the start. A hop's end may fall further. A single hop may be undone, so these aren't the activation energies of diffusion. Climbing-image nudged elastic bands (NEBs) ran towards the likeliest neighbouring minima. A saddle was sought at each hump, and any that converged was relaxed down both sides, until saddles, or NEBs with no hump, joined the two ends, or a few rounds had run. The lowest hops found are given, with each sort of end in turn. Rates are from harmonic transition-state theory with quantum modes and no thermal expansion, times Skodje and Truhlar's tunnelling factor for a parabolic barrier. A prefactor is one saddle's rate divided by exp(−barrier/kT), so it includes the zero-point energy, which the barrier leaves out. Every method's rate has r²SCAN's prefactor, in which any other mode within 15 cm⁻¹ of zero counts as 15. The modes are the whole cell's, at the lower cutoff. Structures and charges are r²SCAN's. A way that was still unjoined after a few rounds of NEBs was dropped, unless those put it under every joined hop, in which case more were run. In, Ga and Zn count as bonded to O, F or N within 2.65, 2.35 and 2.5 Å, and to Cl within 0.35 more. Two anions are bonded within 2.1 Å, or 2.3 with Cl. A metal's count of O leaves out an added O₂. Its bond to O is broken or made if it passes that length by 0.15 Å on both sides.", "film's_making": "The film is modelled by 6 cubic, periodic and stoichiometric cells of 168 atoms, with no surface and no hydrogen of their own. A learned potential cooled each from a melt, at 10 K/ps from 1,900 to 700 K, at no pressure. 2 more of this film's cells were dropped for beginning to crystallise. r²SCAN relaxed the cells to zero pressure, though a cube keeps a shear stress of about 1 GPa, and aged them: it put a vacancy (neutral, and +2) or a proton at each O, or a hydride beside each metal atom, relaxed, undid that and relaxed again, and kept any form that was over 0.04 eV lower with no O–O or metal–metal bond. A wider search can still find lower ones. A sputtered or ALD film isn't made so, and its structure may differ.", "known_errors": "At 14 sites of seven such defects in two compositions, r²SCAN's search was repeated with about twice the starts and paths. Two, of F and Cl in an O's place, found lower starts and hadn't ended. Of the others' 14 lowest barriers, eight stayed within 0.05 eV, and six fell, by 3 to 23%, so a lower hop is often missed. Converged again in cells four times as large, in r²SCAN at the lower cutoff, 13 barriers moved by 0.06 eV (root mean square; 4% of their mean), and one of them by about 20%. Another, which moves 26 atoms, didn't converge there. At the same structures, 94 r²SCAN barriers, none of them O₂'s, differed in VASP by 0.05 eV (root mean square; 4% of their mean), and the oxide ion's by 9%. Against the RPA at the same structures, 131 barriers of F, Cl, N₂ and the oxide ion differed by 8% in r²SCAN, 4% in HSE06, 5% in DD-PBE0 and 14% in HISS (root mean squares, over their mean of 1.3 eV). These defects' prefactors weren't tested, and nor was the harmonic approximation.", "lab_check": "We know of no measured barrier or rate that is surely this defect's, so these values are unchecked.", "cell": {"atoms": "In40 Ga8 Zn24 O96", "side_Å": 12.89, "film's_density_g/cm³": 6.31}, "site": "cell 6, site 143 (In2Zn2), an O that was chosen at random, apart from its cell's others", "charges": [{"charge": "+1", "start": {"it_is": "a fluoride ion", "its_anions": [{"atom": "F", "its_metals_(and_how_many_O_each_has)": "Zn at 1.99 Å (3 O), In at 2.14 Å (6 O)", "Bader_charge_e": -0.79}]}, "search": "36 relaxations at neighbouring places, 40 NEBs and 29 saddles, some of which may be the same", "hops": [{"hop": "F moves to another place", "its_move_Å": 2.81, "its_metals": {"kept": "In", "lost": "Zn", "gained": "In3"}, "from_its_site_at_the_start_and_the_end_Å": [0.9, 3.0], "an_O_ends_within_1_Å_of_where_it_was": false, "saddles_on_the_way": 4, "film's_change": {"furthest_move": "F by 2.81 Å", "move_over_0.5_Å": "1 F, 8 O, 2 In, 1 Zn and 1 Ga", "bonds_broken": "8 In–O, 1 Ga–O and 2 Zn–O", "bonds_made": "6 In–O, 1 Ga–O and 3 Zn–O"}, "saddle": {"its_unstable_mode_moves_most": "F", "its_anions": [{"atom": "F", "its_metals_(and_how_many_O_each_has)": "In at 2.10 Å (5 O)", "Bader_charge_e": -0.81}], "atoms_within_3.5_Å_of_the_moving_F_xyz": "F 0.00 0.00 0.00; In -1.58 0.92 1.02; O 1.98 -1.63 -0.32; O -0.50 2.59 -0.04; Zn -1.66 -1.09 -1.83; In 1.54 2.22 -0.15; In 1.67 -0.64 -2.09; O 1.11 1.40 -2.13; O -2.77 -0.14 -0.33; O -1.16 -0.30 2.69; Zn -0.89 2.06 -1.95; O -0.05 -2.27 -2.25; O -1.81 0.59 -2.79; In 2.95 -0.93 1.37; O 3.21 1.07 0.47; In -0.61 -2.59 2.24", "imaginary_wavenumber_cm⁻¹": 102}, "end": {"it_is": "a fluoride ion", "its_anions": [{"atom": "F", "its_metals_(and_how_many_O_each_has)": "In at 2.20 Å (4 O), In at 2.42 Å (4 O), In at 2.51 Å (5 O), In at 2.64 Å (5 O)", "Bader_charge_e": -0.82}]}, "end_over_the_start_eV": {"r²SCAN": 0.19, "HSE06": 0.25, "DD-PBE0": 0.26, "HISS": 0.41, "HSE06, relaxed": 0.26}, "barrier_eV": {"r²SCAN": 0.99, "HSE06": 1.03, "DD-PBE0": 1.04, "HISS": 1.19, "HSE06, relaxed": 1.03}, "barrier's_range_across_methods": {"eV": 0.21, "percent_of_their_mean": 20}, "repeats": [{"method": "Exact exchange with RPA correlation in our DFT code, on r²SCAN's orbitals, with a screening cutoff of 200 eV and at the same k-point and structures. The program warns of so coarse a mesh, but in one InGaZnO₄ cell a 2×2×2 one moved a level and two barriers of vacancies or H by under 0.01 eV (about 1% of a barrier).", "barrier_eV": 1.06}], "zero-point_change_eV": -0.01, "other_saddles_that_slow_it": [{"over_r²SCAN's_highest_eV": {"r²SCAN": -0.05, "HSE06": -0.12, "DD-PBE0": -0.13, "HISS": -0.25}, "imaginary_wavenumber_cm⁻¹": 49, "zero-point_change_eV": 0.02, "prefactor_THz": {"100 °C": 3.3, "250 °C": 3.7, "400 °C": 3.8}}], "rates": {"100 °C": {"prefactor_THz": 4.7, "log10_of_the_rate_per_second": {"r²SCAN": -0.8, "HSE06": -1.3, "DD-PBE0": -1.4, "HISS": -3.4, "HSE06, relaxed": -1.3}, "range_in_decades": 2.7}, "250 °C": {"prefactor_THz": 4.6, "log10_of_the_rate_per_second": {"r²SCAN": 3.0, "HSE06": 2.7, "DD-PBE0": 2.6, "HISS": 1.2, "HSE06, relaxed": 2.7}, "range_in_decades": 1.8}, "400 °C": {"prefactor_THz": 4.5, "log10_of_the_rate_per_second": {"r²SCAN": 5.1, "HSE06": 4.9, "DD-PBE0": 4.8, "HISS": 3.7, "HSE06, relaxed": 4.9}, "range_in_decades": 1.4}}, "notes": ["Its rates count the other saddle given too, while the barrier and the prefactor beside them are those of r²SCAN's highest alone. A height over it is from single points at both saddles, as the search left them, with spin tested only at a narrow gap. Relaxed HSE06 takes HSE06's.", "Much of the cell rearranges on the way, so its barrier and prefactor may depend strongly on the cell's size."]}], "barriers_of_the_other_hops_that_were_found,_in_r²SCAN_at_the_lower_cutoff_eV": [1.09, 1.23, 1.66, 2.1, 3.29], "notes": ["While its hops were searched, it settled 0.16 eV under the first search's lowest form, in r²SCAN, and they start from there.", "r²SCAN's search also met a minimum 0.32 eV under the start, with the defect 2.8 Å away and 12 of the atoms moved by over 0.5 Å."]}], "note_on_the_runs": "A run of rough relaxations has up to four, with the time of all and the steps of the longest.", "run_times": ["rough r²SCAN relaxations of a search, in our DFT code, 10 runs (168 atoms): 294 to 1,294 s each on 4 vCPUs (AMD EPYC, Intel Xeon).", "rough r²SCAN bands, with their saddles and descents, in our DFT code, 40 runs (168 atoms): 274 to 5,589 s each on 4 vCPUs (AMD EPYC, AMD EPYC 9755, Intel Xeon).", "r²SCAN saddle search and single point, in our DFT code (168 atoms): 274 s on 8 vCPUs (AMD EPYC).", "single points in HSE06, DD-PBE0, HISS, with the search for lower states, in our DFT code, 2 runs (168 atoms): 38 to 39 s each on one H100.", "HSE06 saddle search and single point, in our DFT code (168 atoms): 34 s on one H100.", "r²SCAN relaxation and single point, in our DFT code (168 atoms): 218 s on 8 vCPUs (AMD EPYC).", "HSE06 relaxation and single point, in our DFT code (168 atoms): 38 s on one H100.", "the whole cell's rough r²SCAN force constants, by finite differences, in our DFT code, 3 runs (168 atoms): 195 to 282 s each on one H100.", "single point with r²SCAN, then the RPA, in our DFT code, 2 runs (168 atoms): 97 to 99 s each on one H100.", "single points in r²SCAN, HSE06, DD-PBE0, HISS, with the search for lower states, in our DFT code, 2 runs (168 atoms): 43 to 54 s each on one H100."]}